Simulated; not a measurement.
{"formula": "Sr4HfZr3O12", "space_group": "P-1", "property": "effective masses", "method": {"name": "r²SCAN without spin–orbit coupling or phonons, as the bare bands' conductivity masses, averaged over each edge's carriers at 300 K", "program": "The DFT code and BoltzTraP2 26.3.1", "known_error": "We have no test on bands as narrow as its holes', whose masses depend strongly on the functional, and whose real carriers often hop as small polarons, while in our tests the electrons' masses of 12 semiconductors were 8% off HSE06's."}, "notes": ["A carrier's mass is the harmonic mean over directions.", "The distance to the next band is the least at one k-point, among the states within 0.1 eV of the edge.", "The calculated cell is nearly 2 copies of a smaller one. That folds the bands, so the next band can be the same one, brought from another wavevector.", "The remaining notes are on the crystal's structure and ground state.", "The gap in r²SCAN is typically 20 to 30% too narrow, by our tests."], "structure": {"cell": {"a": 5.787, "b": 5.829, "c": 8.198, "alpha": 89.99, "beta": 89.99, "gamma": 90}, "sites": [["Sr", "2i", 0.0065, 0.5296, 0.7507], ["Sr", "2i", 0.4936, 0.0294, 0.7507], ["Hf", "1a", 0, 0, 0], ["Zr", "1b", 0, 0, 0.5], ["Zr", "1e", 0.5, 0.5, 0], ["Zr", "1h", 0.5, 0.5, 0.5], ["O", "2i", 0.0727, 0.0174, 0.2489], ["O", "2i", 0.2135, 0.2862, 0.5385], ["O", "2i", 0.2158, 0.2821, 0.9617], ["O", "2i", 0.2821, 0.784, 0.9615], ["O", "2i", 0.2864, 0.7863, 0.5389], ["O", "2i", 0.4265, 0.5181, 0.2498]], "relaxed_in": "r²SCAN", "starting_structure": "a guess, made by putting other elements into another crystal's structure, and relaxing or resizing it with learned potentials"}, "values": {"electron_mass_mₑ": 0.83, "electron_masses_by_direction_mₑ": {"at 17° from [111]": 0.76, "at 14° from [11−1]": 0.79, "at 10° from [1−10]": 0.97}, "electron_density_of_states_mass_mₑ": 0.84, "effective_density_of_conduction_states_at_300_K_per_cm3": 1.9e+19, "distance_to_the_next_conduction_band_eV": 0.07, "hole_mass_mₑ": 4.2, "hole_masses_by_direction_mₑ": {"at 12° from a": 3.7, "at 3° from the normal to the ab plane": 4.2, "at 11° from the normal to the ac plane": 4.9}, "hole_density_of_states_mass_mₑ": 13, "effective_density_of_valence_states_at_300_K_per_cm3": 1.2e+21, "distance_to_the_next_valence_band_eV": 0.0}, "ground_state": {"method": "r²SCAN", "program": "dft", "energy_above_hull_meV_per_atom": 0, "magnetic_order": "none"}, "run_times": {"this_property": ["r²SCAN single point with band energies, 5 runs (20 atoms, 36 k-points): from 13 s (bands at 98 k-points) to 46 s (bands at 320 k-points) on 16 vCPUs (AMD EPYC), summing to 2.0 min.", "r²SCAN single point with band energies (20 atoms, 36 k-points, bands at 1 k-point): 14 s on 4 vCPUs (AMD EPYC).", "BoltzTraP2, band interpolation and Boltzmann transport (20 atoms, 14 bands, 628 irreducible k-points): 13 s on 4 vCPUs (AMD EPYC).", "Together these used 34 vCPU-minutes."]}}